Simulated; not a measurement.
{"property": "nucleation of a metal on a surface: a small cluster, flat against heaped", "metal": "Cu", "atoms": 3, "substrate": "bare monoclinic HfO₂(-111)", "series": ["Cu clusters on bare monoclinic HfO₂(-111), by the number of atoms", "Clusters of 3 atoms on bare monoclinic HfO₂(-111), by the metal", "Clusters of 3 Cu atoms, by the substrate"], "slab": "The slab was cut from the bulk crystal, with 3 trilayers, of which the lowest is held. Its back is bare and relaxed. Its cell has 108 atoms.", "method": "Plane-wave PAW DFT, with a dipole correction, a 2×2 k-mesh and 0.03 eV of Gaussian smearing, from which the energies are extrapolated to none. r²SCAN+rVV10 (cutoff 570 eV) chose the structures. PBEsol (510 eV) and rev-vdW-DF2 (510 eV) relaxed those again wherever they give a value, with no wider search. All are on r²SCAN+rVV10's lattice. In the DFT code each final energy had a search for lower electronic states with collinear spins, which doesn't try every magnetic order. There is no spin–orbit, zero-point or thermal term, and no vibrations were calculated. The free atom is in each method's lowest state, which needn't be the real atom's.", "search": "The learned potentials PET-MAD-S v1.6.0 and PET-OMat-S v1.0.0 (with D3) and a third one relaxed 370 random, grown and altered starts, and any that split or came within 4.3 Å of its periodic image was dropped. r²SCAN+rVV10 at 450 eV on a 1×1 k-mesh shifted off Γ began to relax 19 of their low structures, and went on with 8, of which 5 had the full settings. A potential also chose some of the relaxations' steps, but every structure here ends on DFT's own forces (at most 0.06 eV/Å, or 0.08 in the other relaxed methods).", "definitions": "A cluster is heaped if an atom sits on top of others, or stands over 1.2 Å above one and clearly further from the slab, so an upright one counts. Any other is called flat, and can be tilted, puckered or even three-dimensional. Either may be a saddle. One under which a bond of the slab has parted counts apart, as reacted. Reactions, alloying and defects weren't searched for. But for their difference, the energies are of the lower of flat and heaped, and a positive binding is a gain.", "known_errors": "This method missed our own marks against measurements. In r²SCAN+rVV10, dimers' binding on metals had a median error of 47% (0.09 eV; always guessing the measured median gives 34%), too strong in 6 of 14, with the right sign in 10 of 11 changes over 0.1 eV. Lone atoms' binding, nearly all on metals, had a median error of 26% (0.53 eV; always guessing the measured median gives 15%), too strong in 21 of 26, with the right sign in 48 of 62 changes over 0.1 eV. Whether the flat cluster of six is the lower gave the observed wetting in 50 of 59 pairs, and wrongly said 'wets' in 9 and 'does not wet' in 0, while guessing that metals alone are wetted gets 50. No nitride, silica or passivated face was among these. A search of twice the effort from another seed, on 25 random pairs of this sort, ended over 0.1 eV lower for 8 of 129 structures and as much higher for 1 (by at most 1.2 eV, or 11% of that one's binding against free atoms). It found 6 forms that the first hadn't, and missed 3. With a denser mesh (and a metal one layer thicker) or a wider sheet, the binding per atom of 12 clusters of four against free atoms moved by at most 0.09 eV (2%). Heaped less flat moved by at most 0.11 eV (10% of its mean size), but for one case whose new search missed the lowest heap, by 2.0 eV.", "energies_eV": {"heaped less flat, for the whole cluster (positive if flat is lower)": {"r²SCAN+rVV10": 0.45, "PBEsol": 0.38, "rev-vdW-DF2": 0.28}, "binding per atom, against lone adatoms": {"r²SCAN+rVV10": 0.83, "PBEsol": 0.96, "rev-vdW-DF2": 0.86}, "binding of the last atom, against a lone adatom": {"r²SCAN+rVV10": 0.85, "PBEsol": 0.97, "rev-vdW-DF2": 0.79}, "energy per atom over the bulk metal": {"r²SCAN+rVV10": 1.63, "PBEsol": 1.64, "rev-vdW-DF2": 1.47}, "binding per atom, against free atoms": {"r²SCAN+rVV10": 2.5, "PBEsol": 2.43, "rev-vdW-DF2": 2.13}}, "agreement_on_the_sign": {"heaped less flat, for the whole cluster (positive if flat is lower)": "all 3 methods agree", "binding per atom, against lone adatoms": "all 3 methods agree"}, "changes_of_form": ["Of the heaped structures that r²SCAN+rVV10 followed, 3 became flat. So the one that is given may be barely stable, or a saddle."], "structures_in_r²SCAN+rVV10": {"surface_cell_ang": [[11.87, 0.0], [-4.94, 11.03]], "flat": {"shape": "planar", "raised_atoms": 0, "distances_between_neighbours_ang": [2.29, 2.34, 2.35], "each_atom's_nearest_in_the_slab_ang": ["O 2.00", "O 2.74, Hf 2.84, O 3.09", "O 1.90"], "heights_over_the_clean_slab's_highest_atom_but_H_ang": [0.95, 1.15, 1.0], "largest_move_of_a_slab_atom_but_H_ang": 0.45, "bader_charge_e": 0.16, "atoms'_Hirshfeld_moments_muB": [0.2, 0.2, 0.2], "moment_of_the_cell_muB": 1.0, "highest_filled_and_lowest_empty_level_on_the_mesh_from_the_vacuum_eV": [-4.35, -3.54], "binding_within_the_cluster_lifted_off_and_frozen_eV": 3.95, "binding_of_that_frozen_cluster_to_the_slab_eV": 3.56, "distance_to_its_periodic_image_ang": 9.7, "atoms_from_its_middle_ang": ["Cu -0.83 -1.04 -0.09", "Cu 1.34 -0.18 0.12", "Cu -0.51 1.23 -0.03"], "nearest_slab_atoms_ang": ["O -0.39 2.85 -1.01", "O -1.20 -1.82 -1.89", "O -0.51 0.53 -2.61", "O 2.67 -1.78 -1.68", "Hf 0.74 -1.27 -2.44", "Hf -2.48 -0.03 -2.19", "Hf 0.79 2.12 -2.55", "O 2.62 2.11 -1.51", "O -3.06 2.02 -1.60", "Hf 3.76 0.19 -1.89", "O -3.65 -1.64 -1.51", "O 1.95 0.28 -3.18"]}, "heaped": {"shape": "planar", "raised_atoms": 1, "distances_between_neighbours_ang": [2.29, 2.32, 2.36], "each_atom's_nearest_in_the_slab_ang": ["O 1.99", "O 1.95", "O 4.11"], "heights_over_the_clean_slab's_highest_atom_but_H_ang": [1.01, 1.04, 2.98], "largest_move_of_a_slab_atom_but_H_ang": 0.49, "bader_charge_e": 0.13, "atoms'_Hirshfeld_moments_muB": [0.1, 0.1, 0.4], "moment_of_the_cell_muB": 1.0, "highest_filled_and_lowest_empty_level_on_the_mesh_from_the_vacuum_eV": [-4.01, -3.24], "binding_within_the_cluster_lifted_off_and_frozen_eV": 3.95, "binding_of_that_frozen_cluster_to_the_slab_eV": 3.1, "distance_to_its_periodic_image_ang": 9.8, "atoms_from_its_middle_ang": ["Cu 0.59 -1.01 -0.67", "Cu -0.77 0.93 -0.64", "Cu 0.18 0.08 1.30"], "nearest_slab_atoms_ang": ["O -1.48 2.44 -1.64", "O 1.44 -2.09 -2.11", "Hf -0.50 -1.57 -3.07", "Hf -0.33 1.78 -3.22", "O 1.51 1.81 -2.18", "O -1.69 0.22 -3.29", "Hf 2.64 -0.09 -2.56", "O 0.81 -0.07 -3.83"]}}, "lone_adatom": {"binding_against_the_free_atom_eV": {"r²SCAN+rVV10": 1.67, "PBEsol": 1.47, "rev-vdW-DF2": 1.27}, "in_r²SCAN+rVV10": {"each_atom's_nearest_in_the_slab_ang": ["O 1.89"], "heights_over_the_clean_slab's_highest_atom_but_H_ang": [0.85], "largest_move_of_a_slab_atom_but_H_ang": 0.33, "bader_charge_e": 0.09, "atoms'_Hirshfeld_moments_muB": [0.6], "moment_of_the_cell_muB": 1.0, "highest_filled_and_lowest_empty_level_on_the_mesh_from_the_vacuum_eV": [-4.68, -3.2]}}, "free_atom's_unpaired_electrons": {"r²SCAN+rVV10": 1.0, "PBEsol": 1.0, "rev-vdW-DF2": 1.0, "HSE06+D3(BJ)": 1.0}, "bulk_metal_cohesive_energy_eV": {"r²SCAN+rVV10": 4.14, "PBEsol": 4.08, "rev-vdW-DF2": 3.6}, "clean_slab_in_r²SCAN+rVV10": {"band_edges_from_the_vacuum_on_a_2x2_mesh_through_Gamma_eV": [-6.84, -2.35]}, "other_runs": "Those of the lone adatom, the clean slab and the other references are in this pair's record of two atoms, and each smaller cluster's in its own.", "run_times": ["relaxations with a learned potential, and not DFT, 4 runs (111 atoms): 1 to 14 s each on one shared H100.", "search for a cluster's structures on the learned potential PET-MAD-S v1.6.0 (111 atoms): 1,121 s on 8 vCPUs (AMD EPYC).", "search for a cluster's structures on the learned potential PET-OMat-S v1.0.0 (111 atoms): 729 s on 8 vCPUs (AMD EPYC).", "r²SCAN+rVV10 points of a first look at a cluster, in the DFT code, 9 runs (111 atoms): 217 to 308 s each on 8 vCPUs (AMD EPYC).", "r²SCAN+rVV10 points of a first look at a cluster (first steps chosen on PET-MAD-S v1.6.0, corrected to them), in the DFT code, 6 runs (111 atoms): 271 to 395 s each on 8 vCPUs (AMD EPYC).", "r²SCAN+rVV10 points of a first look at a cluster (first steps chosen on PET-OMat-S v1.0.0, corrected to them), in the DFT code, 4 runs (111 atoms): 321 to 463 s each on 8 vCPUs (AMD EPYC).", "r²SCAN+rVV10 points that relax a cluster (first steps chosen on PET-MAD-S v1.6.0, corrected to them), in the DFT code, 2 runs (111 atoms): 554 to 614 s each on 8 vCPUs (AMD EPYC).", "r²SCAN+rVV10 points that relax a cluster, in the DFT code, 4 runs (111 atoms): 339 to 542 s each on 8 vCPUs (AMD EPYC, Intel Xeon).", "r²SCAN+rVV10 points that relax a cluster (first steps chosen on PET-OMat-S v1.0.0, corrected to them), in the DFT code, 2 runs (111 atoms): 299 to 651 s each on 8 vCPUs (AMD EPYC).", "r²SCAN+rVV10 points that relax a cluster, with the search for lower states, in the DFT code, 5 runs (111 atoms): 607 to 3,179 s each on 16 vCPUs (AMD EPYC).", "r²SCAN+rVV10 points that relax a cluster, with the search for lower states (first steps chosen on PET-MAD-S v1.6.0, corrected to them), in the DFT code (111 atoms): 1,132 s on 16 vCPUs (AMD EPYC).", "r²SCAN+rVV10 points that relax a cluster, with the search for lower states (first steps chosen on PET-OMat-S v1.0.0, corrected to them), in the DFT code (111 atoms): 3,051 s on 16 vCPUs (AMD EPYC).", "PBEsol points that relax a cluster, with the search for lower states, in the DFT code, 2 runs (111 atoms): 442 to 726 s each on 16 vCPUs (AMD EPYC).", "rev-vdW-DF2 points that relax a cluster, with the search for lower states, in the DFT code, 2 runs (111 atoms): 609 to 665 s each on 16 vCPUs (AMD EPYC).", "r²SCAN+rVV10 single points of a cluster lifted off its slab, with the search for lower states, in the DFT code, 2 runs (3 atoms): 78 to 81 s each on 8 vCPUs (AMD EPYC)."]}